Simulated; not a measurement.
{"property": "ideal tensile strength", "host": "Cu", "host_structure": "fcc", "load": "tension along [1 1 0]", "guest": "Pt on 1 of 16 Cu sites", "cell": "Cu15Pt", "series": ["The ideal strength of fcc Cu in tension along [1 1 0], with a guest on 1 of 16 Cu sites", "The ideal strength of fcc Cu in tension along [1 1 0], by its share of Pt on Cu sites"], "definition": "The crystal is stretched along [1 1 0], which is z, with its atoms and the other five stresses relaxed. The x axis is along [0 0 1]. The guests form an ordered, neutral superlattice, whether or not so much would dissolve. Its planes of guests can set the peak, so a random solution's strength may be quite different. The ideal strength is the first peak of the true stress against the engineering strain, along a path that keeps the cell's periodicity and the symmetry that the load leaves. It is an upper bound for a crystal with no defects, and real ones usually fail far below it.", "method": "r²SCAN, PBEsol and RPBE each relaxed the crystal and followed its own path, in VASP 6.6.1 (a patched build), in a cell of 16 atoms with 729 k-points and Methfessel–Paxton smearing of 0.5 eV. All values are from plane waves to 600 eV and the PAW datasets Cu_GW and Pt_sv_GW. Stresses were corrected for the basis's Pulay stress. An optimiser of ours relaxed whatever the load's symmetry leaves free, until what was left should change the stress by about 1% or 0.02 GPa, though a point, even the peak, can be some 6% high where the crystal is about to give way. The highest point was then nudged, within that symmetry, and relaxed again more tightly. A fall of under 2% or 0.12 GPa isn't counted as a peak. The peak is the highest calculated point, so its strain can be off by half a step, and its stress can be about 2% low. The runs had no spin, and at the highest stress a start from parallel moments found no lower state. With no load, the cell was also relaxed from a shake, which found nothing over 0.015 eV lower. The pure host's path, on its own usual k-mesh, was tested near its highest stress, and further back if it was unstable there. The test took the phonons by finite displacements (Phonopy), at the 32 wavevectors of a supercell of 32 atoms with 288 k-points, and long waves in every direction from the elastic constants under that stress. It misses instabilities at other wavevectors, and any that has healed by that strain. Wavevectors are in the conventional cell's reciprocal vectors. There is no spin–orbit coupling, zero-point motion or temperature.", "known_errors": "Values of this sort haven't been checked against measurements. In a sample of cases, a finer k-mesh with less smearing moved most peaks by under 1%, but several metals' by up to 7%. Where a curve pauses, the mesh can also decide whether that pause counts as the first peak, and so change the value severalfold. Single points in a second code, our DFT code, on the same structures gave most peak stresses within 2%, and all over 1 GPa within 6%. A metal's first slope is less certain than its peak. In tests of a metal with a guest, the finer mesh moved changes from the pure host of under 20% by up to 2 percentage points, so a smaller change means little.", "peak_stress_GPa": {"r2SCAN": 5.51, "PBEsol": 5.75, "RPBE": 4.55}, "strain_at_the_peak_percent": {"r2SCAN": 7.5, "PBEsol": 7.5, "RPBE": 7.5}, "how_the_path_ends": {"r2SCAN, PBEsol and RPBE": "The stress passes through a smooth peak."}, "earlier_instability": "Whether a distortion that the path forbids sets in earlier wasn't tested. In r²SCAN, in the pure host, no tested phonon or long wave is clearly unstable at a strain of 6.2%, where the stress is 98% of its highest.", "pure_host_peak_stress_on_the_same_k_points_GPa": {"r2SCAN": 5.43, "PBEsol": 5.67, "RPBE": 4.43}, "agreement_on_the_change": "A method is within 2 percentage points of zero, so the sign is unsure. The methods span 1.3 percentage points, or 74% of their mean size.", "unstrained_crystal": {"space_group": "Im-3m (229)", "conventional_cell_to_which_the_indices_refer_as_a_mean_over_the_supercell": {"r2SCAN": {"a_ang": 3.603}, "PBEsol": {"a_ang": 3.591}, "RPBE": {"a_ang": 3.698}}, "volume_that_the_guest_adds_good_to_about_1_r2SCAN_ang3": 4.6, "structure_r2SCAN": {"cell_ang": [[3.603, 0.0, 5.096], [3.603, -5.096, 0.0], [3.603, 5.096, 0.0]], "atoms_ang": ["Cu 1.826 1.291 1.291", "Cu 3.603 2.548 2.548", "Cu 5.380 3.805 3.805", "Cu 1.826 -1.291 1.291", "Cu 3.603 0.000 2.513", "Cu 5.429 1.291 3.805", "Cu 3.603 2.513 0.000", "Cu 3.603 -2.548 2.548", "Cu 5.429 -1.291 3.805", "Cu 3.603 0.000 0.000", "Cu 5.380 1.291 1.291", "Cu 5.380 -3.805 3.805", "Cu 3.603 -2.513 0.000", "Cu 5.380 -1.291 1.291", "Cu 7.206 0.000 2.582", "Pt 0.000 0.000 0.000"]}}, "path_r2SCAN": {"columns": ["strain_percent", "stress_GPa", "energy_meV_per_atom", "volume_change_percent", "strain_along_x_percent", "strain_along_y_percent", "the_Cu–Cu_bond_that_stretches_most_ang"], "rows": ["0.0 | -0.05 | 0.0 | 0.0 | 0.0 | 0.0 | 2.513", "1.0 | 1.45 | 0.6 | 0.3 | -0.8 | 0.1 | 2.545", "2.5 | 3.21 | 3.2 | 0.7 | -2.1 | 0.4 | 2.593", "5.0 | 5.0 | 10.6 | 1.2 | -4.4 | 0.8 | 2.674", "6.2 | 5.38 | 15.2 | 1.4 | -5.6 | 1.1 | 2.716", "7.5 | 5.51 | 19.9 | 1.5 | -6.9 | 1.4 | 2.758", "8.8 | 5.3 | 24.6 | 1.6 | -8.3 | 1.8 | 2.8", "10.0 | 4.81 | 28.9 | 1.5 | -9.9 | 2.4 | 2.842"]}, "path_PBEsol_strain_percent_and_stress_GPa": "0.0 0.07; 1.0 1.5; 2.5 3.33; 5.0 5.13; 6.2 5.53; 7.5 5.75; 8.8 5.61; 10.0 5.11", "path_RPBE_strain_percent_and_stress_GPa": "0.0 0.04; 1.0 1.18; 2.5 2.62; 5.0 4.06; 6.2 4.44; 7.5 4.55; 8.8 4.51; 10.0 4.17", "at_the_highest_stress_r2SCAN": {"space_group": "Fmmm (69)", "stresses_xx_yy_zz_yz_xz_xy_GPa_tension_positive": [-0.01, 0.0, 5.51, 0.0, 0.0, 0.0], "bonds_in_the_cell_with_their_lengths_unstrained_and_here_ang": ["2 Cu–Cu: 2.51 to 2.76", "4 Cu–Cu: 2.58 to 2.80", "4 Cu–Cu: 2.55 to 2.74", "4 Cu–Cu: 2.51 to 2.68", "2 Cu–Pt: 2.58 to 2.72", "2 Cu–Cu: 2.51 to 2.57", "4 Cu–Cu: 2.51 to 2.55", "6 more sets", "16 Cu–Cu: 2.55 to 2.52", "8 Cu–Cu: 2.51 to 2.47", "8 Cu–Cu: 2.58 to 2.53"], "structure": {"cell_ang": [[3.355, 0.0, 5.478], [3.355, -5.168, 0.0], [3.355, 5.168, 0.0]], "atoms_ang": ["Cu 1.717 1.310 1.399", "Cu 3.355 2.584 2.739", "Cu 4.992 3.858 4.078", "Cu 1.717 -1.310 1.399", "Cu 3.355 0.000 2.758", "Cu 5.072 1.310 4.078", "Cu 3.355 2.572 0.000", "Cu 3.355 -2.584 2.739", "Cu 5.072 -1.310 4.078", "Cu 3.355 0.000 0.000", "Cu 4.992 1.310 1.399", "Cu 4.992 -3.858 4.078", "Cu 3.355 -2.572 0.000", "Cu 4.992 -1.310 1.399", "Cu 6.709 0.000 2.720", "Pt 0.000 0.000 0.000"]}}, "run_times": ["r²SCAN relaxation of the crystal, in VASP, 2 runs (1 atoms): 19 to 227 s each on 16 vCPUs (AMD EPYC).", "r²SCAN relaxations of the crystal with its guest, in VASP (16 atoms): 1,778 s on 32 vCPUs (AMD EPYC).", "r²SCAN relaxations along the path, in VASP, 6 runs (16 atoms): 1,272 to 2,920 s each on 32 vCPUs (AMD EPYC).", "r²SCAN relaxations along the path, in VASP, 3 runs (1 atoms): 494 to 1,448 s each on 16 vCPUs (AMD EPYC).", "r²SCAN phonons and stiffness of the unstrained crystal, in VASP (32 atoms): 7,975 s on 32 vCPUs (AMD EPYC).", "r²SCAN phonons and stiffness of the strained crystal, in VASP (32 atoms): 3,327 s on 32 vCPUs (AMD EPYC).", "r²SCAN single point at the peak, and a trial of moments, in VASP (16 atoms): 1,450 s on 32 vCPUs (Intel Xeon).", "PBEsol relaxation of the crystal, in VASP (16 atoms): 801 s on 32 vCPUs (AMD EPYC).", "PBEsol relaxations along the path, in VASP, 3 runs (16 atoms): 1,386 to 1,772 s each on 32 vCPUs (AMD EPYC).", "PBEsol relaxation of the crystal, in VASP (1 atoms): 31 s on 16 vCPUs (AMD EPYC).", "PBEsol relaxations along the path, in VASP (1 atoms): 369 s on 16 vCPUs (AMD EPYC).", "RPBE relaxation of the crystal, in VASP (16 atoms): 400 s on 32 vCPUs (AMD EPYC).", "RPBE relaxations along the path, in VASP, 3 runs (16 atoms): 1,321 to 1,557 s each on 32 vCPUs (AMD EPYC, Intel Xeon).", "RPBE relaxation of the crystal, in VASP (1 atoms): 19 s on 16 vCPUs (AMD EPYC).", "RPBE relaxations along the path, in VASP (1 atoms): 271 s on 16 vCPUs (AMD EPYC)."]}